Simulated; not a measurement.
{"property": "how strain changes a point defect's energies", "host": "α-quartz", "formula": "SiO2", "defect": "Ga on a site of Si", "symbol": "Ga_Si", "method": "Plane-wave PAW DFT, in a supercell of 144 sites with one k-point away from Γ, Gaussian smearing of 0.01 eV and no symmetry, at 0 K and without vibrations, dispersion or spin–orbit coupling. Each charge starts from its own lowest site, structure and spin, which a search of many sites, rebonded shapes and random moves had found in r²SCAN and HSE06, without strain and with an older build. HSE06 relaxed the atoms to 0.005 eV/Å without strain, and to 0.01 at each strain of the series. DD-r²SCAN, r²SCAN and HSEsol each moved the atoms again, without strain. Each method has its own lattice and elastic constants, and its cutoff's middle is 510 eV in HSE06, 570 eV in DD-r²SCAN, 570 eV in r²SCAN and 570 eV in HSEsol. DD-r²SCAN is a dielectric-dependent global hybrid on r²SCAN, whose 41.7% of exact exchange is the inverse of r²SCAN's optical permittivity. G₀W₀ gives only the slope of the host's gap, on r²SCAN's orbitals and lattice and among 4×4×2 k-points, and warned that its gap or screening isn't converged. Each relaxed cell was searched for lower electronic states, with an open shell's net spin held. A strained one starts from the unstrained structure and magnetic order, so another form may come lower under strain. Dipoles come from the stress less the perfect supercell's, averaged over the defect's own symmetry. Charged formation energies have Kumagai and Oba's correction, with r²SCAN's static permittivity and its slope in the strain. Their dipoles take the band edge's own slope, in place of the program's estimated offset.", "known_error": "Against measurements, and as a share of their mean size, HSE06 missed the volumes of 12 dopants in Si, Ge, GaAs and diamond by 20% on average, the pressure shifts of 16 levels in Si, Ge, GaAs and InP by 19%, and the traceless dipoles of 6 defects in Si and diamond by 26%, with every clear sign right. Most of those levels' shifts are largely the band's own. No other host was checked, and so no oxide or nitride.", "definitions": "Strain and stress are positive in tension. The conventional cell's a lies along x and its b in the plane of x and y, and tensors are listed as xx, yy, zz, yz, xz and xy. The elastic dipole is minus the formation energy's slope in the strain, with the atoms' chemical potentials fixed. The relaxation volume is that energy's slope in the pressure, where 1 Å³ is 6.24 meV/GPa. It's the crystal's change of volume at a fixed number of sites. An atom's listed neighbours are only its nearest, and may leave out bonds that are over about a tenth longer. A charged defect's values depend on where its electrons go, and have the Fermi level tied to the valence band's top unless they name the conduction band. Where a strain splits either edge, dipoles and slopes take its mean, while the series takes the highest valence state and the lowest conduction one. Under biaxial strain the crystal is a film on the named plane with a free face, and under uniaxial stress a bar along the named direction with free sides, both by linear elasticity. Slopes are for the printed orientation under each equivalent plane or direction. The series takes at each sign the one that lowers the energy most, as if the defect could turn. Each charge is oriented and turned by itself, so the difference of two charges' printed slopes needn't be a level's. The values hold only for the printed form and its copies under the host's symmetry. Any form on an unlike site or along an unlike bond wasn't strained, though it can lie close in energy and have slopes of the other sign.", "notes": ["In this host relaxation volumes, and the slopes that follow from them, can depend on the supercell's size. In r²SCAN a larger supercell changed 5 of 14 tested states' relaxation volumes in this host by 12 to 26%.", "A charged state's volume from the pressure series' energies is rough in this host. A level that involves a strongly relaxed state can depend on the cell. ", "All the methods share a supercell and k-point that needn't have the host's symmetry. Where an unpaired electron has nearly equal orbitals to choose from, that can pick one or turn the dipole.", "r²SCAN has no value for the charge +1, since its spin was shared out differently.", "r²SCAN has no value for the charge 0, since its spin was shared out differently."], "host_crystal": {"space_group": "P3_221", "a_b_c_Å": {"HSE06": [4.982, 4.982, 5.467], "DD-r²SCAN": [4.904, 4.904, 5.392], "r²SCAN": [4.919, 4.919, 5.416], "HSEsol": [4.932, 4.932, 5.418]}, "volume_per_atom_Å3": {"HSE06": 13.06, "DD-r²SCAN": 12.48, "r²SCAN": 12.61, "HSEsol": 12.68}, "bulk_modulus_GPa": {"HSE06": 32, "DD-r²SCAN": 36, "r²SCAN": 38, "HSEsol": 31}, "elastic_constants_in_HSE06_GPa": {"C11": 87, "C12": -3, "C13": 7, "C14": 20, "C24": -20, "C33": 94, "C44": 55, "C56": 20, "C66": 45}, "band_gap_eV": {"HSE06": 7.7, "DD-r²SCAN": 10.63, "r²SCAN": 6.61, "HSEsol": 7.73}, "gap_under_pressure_meV_per_GPa": {"HSE06": 105.0, "DD-r²SCAN": 129.0, "r²SCAN": 93.1, "HSEsol": 104.0, "G₀W₀": 77.2}, "dipole_to_add_per_unit_charge_for_the_conduction_band_in_HSE06_eV": [3.5, 3.5, 3.0, 0.0, 0.0, 0.0]}, "states": [{"charge": 1, "net_spin_μB": 2, "structure_in_HSE06": {"point_group_within_0.04_Å": "1", "in_words": "One Ga has 2 O at 1.74 to 1.75 Å and 2 O at 1.90 to 1.94 Å, and lies 0.22 Å from a site of Si, which in the perfect crystal has 4 neighbours at a mean 1.61 Å. The host's other largest moves are O by 0.42 Å. The largest moments, in μB, are 0.76 on O and 0.73 on O.", "nearest_atoms_Å": ["Ga 0.00 0.00 0.00", "O -1.27 0.59 -1.04", "O 1.66 -0.22 -0.47", "O -0.67 -1.55 0.87", "O -0.04 1.24 1.49"]}, "Bader_charges_and_volumes_in_HSE06": "Ga +2.05 e and 9.0 Å³; the perfect host's O -1.68 e and 18.2 Å³; the perfect host's Si +3.35 e and 2.7 Å³", "elastic_dipole_eV": {"HSE06": [3.9, 0.4, 0.0, 1.9, -0.9, 0.6], "DD-r²SCAN": [3.5, 0.0, 0.8, 1.6, -0.5, 0.8], "HSEsol": [3.4, 0.4, -0.4, 2.1, -1.3, 0.5]}, "relaxation_volume_Å3": {"HSE06": 7.7, "DD-r²SCAN": 6.5, "HSEsol": 6.5}, "relaxation_volume_with_the_Fermi_level_at_the_conduction_band_Å3": {"HSE06": 24.5, "DD-r²SCAN": 27.2, "HSEsol": 23.2}, "slopes_of_the_formation_energy": {"meV_per_%_of_biaxial_strain": {"(0 0 1)": {"HSE06": -43, "DD-r²SCAN": -34, "HSEsol": -38}}, "meV_per_%_of_strain_under_uniaxial_stress": {"[1 0 0]": {"HSE06": -32, "DD-r²SCAN": -27, "HSEsol": -25}, "[1 1 0]": {"HSE06": -24, "DD-r²SCAN": -18, "HSEsol": -22}, "[0 1 0]": {"HSE06": -6, "DD-r²SCAN": 2, "HSEsol": -4}}}}, {"charge": 0, "net_spin_μB": 1, "structure_in_HSE06": {"point_group_within_0.04_Å": "1", "in_words": "One Ga has 3 O at 1.76 to 1.77 Å and 1 O at 2.01 Å, and lies 0.29 Å from a site of Si, which in the perfect crystal has 4 neighbours at a mean 1.61 Å. The host's other largest moves are O by 0.35 Å. The largest moments, in μB, are 0.80 on O.", "nearest_atoms_Å": ["Ga 0.00 0.00 0.00", "O -0.54 1.41 -0.91", "O -1.12 -0.81 1.11", "O 1.70 0.07 0.47", "O 0.00 -1.44 -1.41"]}, "Bader_charges_and_volumes_in_HSE06": "Ga +2.06 e and 8.8 Å³", "elastic_dipole_eV": {"HSE06": [2.8, 2.0, 1.1, -0.7, 0.9, -1.1], "DD-r²SCAN": [3.1, 1.9, 1.4, -0.7, 0.8, -1.3], "HSEsol": [2.5, 1.9, 0.6, -0.8, 1.1, -0.9]}, "relaxation_volume_Å3": {"HSE06": 10.0, "DD-r²SCAN": 9.8, "HSEsol": 9.0}, "slopes_of_the_formation_energy": {"meV_per_%_of_biaxial_strain": {"(0 0 1)": {"HSE06": -46, "DD-r²SCAN": -48, "HSEsol": -43}}, "meV_per_%_of_strain_under_uniaxial_stress": {"[1 0 0]": {"HSE06": -29, "DD-r²SCAN": -31, "HSEsol": -26}, "[1 1 0]": {"HSE06": -6, "DD-r²SCAN": 1, "HSEsol": -3}, "[0 1 0]": {"HSE06": -31, "DD-r²SCAN": -32, "HSEsol": -28}}}}, {"charge": -1, "net_spin_μB": 0, "structure_in_HSE06": {"point_group_within_0.1_Å": "2", "in_words": "One Ga has 4 O at 1.80 to 1.81 Å, and lies on a site of Si, which in the perfect crystal has 4 neighbours at a mean 1.61 Å. The host's other largest moves are O by 0.31 Å and O by 0.30 Å.", "nearest_atoms_Å": ["Ga 0.00 0.00 0.00", "O -0.62 1.56 -0.65", "O 1.67 0.27 0.63", "O 0.03 -1.24 -1.31", "O -1.07 -0.60 1.32"]}, "Bader_charges_and_volumes_in_HSE06": "Ga +2.07 e and 8.4 Å³", "elastic_dipole_eV": {"HSE06": [3.3, 1.3, 1.4, 0.5, -0.9, -1.8], "DD-r²SCAN": [3.5, 1.5, 1.5, 0.5, -0.9, -1.8], "r²SCAN": [3.4, 1.6, 1.6, 0.5, -0.8, -1.6], "HSEsol": [3.1, 1.3, 1.2, 0.6, -1.0, -1.6]}, "relaxation_volume_Å3": {"HSE06": 10.1, "DD-r²SCAN": 9.8, "r²SCAN": 9.4, "HSEsol": 9.9}, "relaxation_volume_with_the_Fermi_level_at_the_conduction_band_Å3": {"HSE06": -6.7, "DD-r²SCAN": -10.8, "r²SCAN": -5.5, "HSEsol": -6.8}, "slopes_of_the_formation_energy": {"meV_per_%_of_biaxial_strain": {"(0 0 1)": {"HSE06": -44, "DD-r²SCAN": -47, "r²SCAN": -46, "HSEsol": -42}}, "meV_per_%_of_strain_under_uniaxial_stress": {"[1 0 0], [0 1 0]": {"HSE06": -30, "DD-r²SCAN": -30, "r²SCAN": -28, "HSEsol": -27}, "[1 1 0]": {"HSE06": -3, "DD-r²SCAN": -1, "r²SCAN": -2, "HSEsol": -3}}}}], "levels": [{"transition": "(+1/0)", "above_the_valence_band_eV": {"HSE06": 0.17, "DD-r²SCAN": 1.84, "HSEsol": 0.14}, "growth_of_its_distance_from_the_valence_band_meV_per_GPa": {"HSE06": 15, "DD-r²SCAN": 21, "HSEsol": 16}, "growth_of_its_distance_from_the_conduction_band_meV_per_GPa": {"HSE06": 90, "DD-r²SCAN": 108, "HSEsol": 88}}, {"transition": "(0/-1)", "above_the_valence_band_eV": {"HSE06": 1.38, "DD-r²SCAN": 3.17, "HSEsol": 1.32}, "growth_of_its_distance_from_the_valence_band_meV_per_GPa": {"HSE06": 0, "DD-r²SCAN": 0, "HSEsol": 5}, "growth_of_its_distance_from_the_conduction_band_meV_per_GPa": {"HSE06": 105, "DD-r²SCAN": 129, "HSEsol": 99}}], "agreement_of_the_methods": "Each of the defect's volumes and slopes has 3 to 4 methods. Of the 17 that aren't close to zero, they differ on the sign of 1 (the shift of (0/-1) from the valence band), and their range is a median 16% of the largest size. They differ on the order of the charges' volumes.", "series_in_HSE06": {"hydrostatic_pressure": {"volume_change_%": [-1.5, 0.0, 1.5], "pressure_GPa": [0.52, 0.0, -0.45], "band_gap_eV": [7.754, 7.702, 7.649], "charge_+1": {"change_in_formation_energy_meV": [24, 0, -20], "the_same_at_the_conduction_band_meV": [76, 0, -74], "mean_distance_from_Ga_to_its_4_nearest_O_Å": [1.829, 1.83, 1.83]}, "charge_0": {"change_in_formation_energy_meV": [30, 0, -28], "mean_distance_from_Ga_to_its_3_nearest_O_Å": [1.766, 1.767, 1.767]}, "charge_-1": {"change_in_formation_energy_meV": [30, 0, -31], "mean_distance_from_Ga_to_its_4_nearest_O_Å": [1.805, 1.805, 1.806]}, "(+1/0)_above_the_valence_band_eV": [0.177, 0.17, 0.163], "(0/-1)_above_the_valence_band_eV": [1.383, 1.383, 1.38]}, "biaxial_strain_on_(0 0 1)": {"strain_%": [-2.0, -1.0, 0.0, 1.0, 2.0], "stress_GPa": [-1.82, -0.88, 0.0, 0.78, 1.53], "volume_change_per_unit_strain": 1.85, "band_gap_eV": [7.834, 7.768, 7.702, 7.633, 7.55], "rise_of_the_valence_top_beyond_its_mean_slope_meV": [-1, -1, 0, 4, 21], "charge_+1": {"change_in_formation_energy_meV": [73, 40, 0, -45, -86], "the_same_at_the_conduction_band_meV": [205, 106, 0, -114, -238], "mean_distance_from_Ga_to_its_4_nearest_O_Å": [1.83, 1.83, 1.83, 1.829, 1.828]}, "charge_0": {"change_in_formation_energy_meV": [89, 45, 0, -45, -88], "mean_distance_from_Ga_to_its_3_nearest_O_Å": [1.764, 1.766, 1.767, 1.768, 1.769]}, "charge_-1": {"change_in_formation_energy_meV": [87, 43, 0, -44, -97], "mean_distance_from_Ga_to_its_4_nearest_O_Å": [1.804, 1.804, 1.805, 1.806, 1.806]}, "(+1/0)_above_the_valence_band_eV": [0.187, 0.175, 0.17, 0.171, 0.169], "(0/-1)_above_the_valence_band_eV": [1.38, 1.381, 1.383, 1.383, 1.373]}, "uniaxial_stress_along_[1 0 0]_unless_another_is_named": {"strain_%": [-1.0, 0.0, 1.0], "stress_GPa": [-0.8, 0.0, 0.8], "volume_change_per_unit_strain": 0.89, "band_gap_eV": [7.733, 7.702, 7.657], "rise_of_the_valence_top_beyond_its_mean_slope_meV": [0, 0, 13], "charge_+1": {"direction": ["[0 1 0]", null, "[1 0 0]"], "change_in_formation_energy_meV": [6, 0, -23], "the_same_at_the_conduction_band_meV": [37, 0, -69], "mean_distance_from_Ga_to_its_4_nearest_O_Å": [1.83, 1.83, 1.83]}, "charge_0": {"direction": ["[1 1 0]", null, "[0 1 0]"], "change_in_formation_energy_meV": [4, 0, -32], "mean_distance_from_Ga_to_its_3_nearest_O_Å": [1.767, 1.767, 1.767]}, "charge_-1": {"direction": ["[1 1 0]", null, "[1 0 0]"], "change_in_formation_energy_meV": [3, 0, -43], "mean_distance_from_Ga_to_its_4_nearest_O_Å": [1.805, 1.805, 1.806]}, "(+1/0)_above_the_valence_band_eV": [0.169, 0.17, 0.161], "(0/-1)_above_the_valence_band_eV": [1.381, 1.383, 1.372]}}, "run_times": ["HSE06 relaxation and search for lower states of the perfect supercell, in the DFT code (144 atoms): 24 s on one H200.", "HSE06 relaxation and search for lower states, in the DFT code, 3 runs (144 atoms): 21 to 33 s each on one H200.", "HSE06 relaxations and searches for lower states under strain of the perfect supercell, in the DFT code, 2 runs (144 atoms): 36 to 37 s each on one H100.", "HSE06 relaxations and searches for lower states under strain of the perfect supercell, in the DFT code, 3 runs (144 atoms): 38 to 68 s each on one H200.", "HSE06 relaxations and searches for lower states under strain, in the DFT code, 3 runs (144 atoms): 118 to 176 s each on one H200.", "DD-r²SCAN relaxation and search for lower states of the perfect supercell, in the DFT code (144 atoms): 47 s on one H200.", "DD-r²SCAN relaxation and search for lower states, in the DFT code, 3 runs (144 atoms): 41 to 60 s each on one H200.", "r²SCAN relaxation and search for lower states of the perfect supercell, in the DFT code (144 atoms): 97 s on 8 vCPUs (AMD EPYC).", "r²SCAN relaxation and search for lower states, in the DFT code, 3 runs (144 atoms): 86 to 368 s each on 8 vCPUs (AMD EPYC).", "HSEsol relaxation and search for lower states of the perfect supercell, in the DFT code (144 atoms): 46 s on one H200.", "HSEsol relaxation and search for lower states, in the DFT code (144 atoms): 54 s on one H100.", "HSEsol relaxation and search for lower states, in the DFT code, 2 runs (144 atoms): 30 to 50 s each on one H200."]}